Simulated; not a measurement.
{"material": "P4₂/mnm MgF₂(110) on Cmcm InVO₄(010)", "family": "junctions of semiconductors and insulators", "design": {"substrate": "InVO4", "film": "MgF2", "fit": 1}, "method": "One abrupt interface between two stoichiometric slabs in vacuum, at 0 K, with the film strained to the substrate. Indices are on the axes of each space group's standard setting. Each crystal was relaxed beforehand in r²SCAN+rVV10 in VASP. The learned potential PET-MAD ranked its faces and endings, and with D3 chose the arrangement, and but for magnetic metals and some other magnets set the film's thinning and inner displacements and each slab's far face, which DFT holds as they are. r²SCAN+rVV10 in our DFT code (PAW, 480 eV, dipole correction) relaxed up to 6 Å on each side of the interface, and the same atoms of each slab alone, for up to three pairs of endings. The values are those of the pair with the highest work of separation less the cost of its two cuts, which is the potential's less what the bare slabs gain in DFT. Band edges are those of the unstrained bulk crystals in HSE06, plus any spin–orbit shift from r²SCAN in VASP, lined up by the atoms' potentials in each slab's middle, and followed to the interface along any field there.", "check_against_measurements": {"summary": "The valence offsets were compared with published measurements on 103 pairs, whatever face was measured, and the conduction offsets on 40, many of them derived from measured gaps. They were 0.91 and 0.93 eV off (root mean square). Half of the valence offsets were within 0.38 eV, but 19 missed by over 1 eV, and the worst by 3.9 eV. Sorted afterwards, those with a face that is said to be made neutral by a partly filled plane, or with a warning of a field, did no better than predicting no change, and those with a gap of over 6 eV were about 1.2 eV off. The work and the dipole are unchecked. About a fifth of the library was added after this comparison: most of its magnets, ordered alloys and semimetals, every crystal of over 24 atoms, and those with Pr, Nd or a noble gas.", "properties": {"valence offset": {"bar": "missed, with a mean error in a change of 0.92 eV, against a bar of 0.35 and 1.76 for predicting no change", "least_change_taken_as_resolved": "0.95 eV"}, "conduction offset": {"bar": "missed, with a mean error in a change of 0.70 eV, against a bar of 0.35 and 1.42 for predicting no change", "least_change_taken_as_resolved": "0.95 eV"}}}, "warnings": ["Nothing tests how far the two crystals would react in time, or whether this interface could be grown. Other faces, endings or oxygen contents can give very different values."], "caution": "Some of these results are doubtful; see the notes after them.", "substrate": {"formula": "InVO4", "space_group": "Cmcm", "lattice_lengths_A": [5.751, 8.446, 6.621], "face": "(010)", "cells_in_the_ending": 1, "outer_planes_before_relaxing": "O₂, V at 0.9 Å, In₂O₂ at 2.0 Å, O₂ at 2.3 Å", "on_the_relaxed_bare_face": "each element's outermost atom lies at a depth of 0.0 Å for O, 0.9 Å for V and 2.2 Å for In", "hse06_gap_eV": 4.65, "r2scan_rvv10_gap_without_spin_orbit_coupling_eV": 3.53, "spin_orbit_coupling_included": true, "bare_ionisation_energy_eV": 10.83, "bare_electron_affinity_eV": 6.18}, "film": {"formula": "MgF2", "space_group": "P4_2/mnm", "lattice_lengths_A": [4.586, 4.586, 3.027], "face": "(110)", "cells_in_the_ending": 1, "outer_planes_before_relaxing": "F, Mg₂F₂ at 1.3 Å, F at 2.6 Å", "on_the_relaxed_bare_face": "each element's outermost atom lies at a depth of 0.0 Å for F and 1.2 Å for Mg", "note": "The lattice lengths are the unstrained crystal's, and the bare levels the strained film's.", "hse06_gap_eV": 9.63, "r2scan_rvv10_gap_without_spin_orbit_coupling_eV": 8.14, "spin_orbit_coupling_included": false, "bare_ionisation_energy_eV": 11.7, "bare_electron_affinity_eV": 2.07}, "fit": "2 cells of MgF₂(110) on 1 of InVO₄(010), with [001] along [100], in 38.1 Å² and 132 atoms; the film is strained by +2.1% and −5.0% in the plane and +1.6% along its normal", "values": {"valence_offset_eV": -0.32, "conduction_offset_eV": 4.66, "work_of_separation_J_per_m2": 0.59, "shortest_distance_across_A": 2.02, "interface_dipole_eV": 0.56, "alignment": "straddling (type I), with the lower conduction edge in InVO₄ and the higher valence edge in InVO₄"}, "standard_errors": {}, "definitions": {"valence_offset_eV": "The film's valence edge less the substrate's.", "conduction_offset_eV": "The film's conduction edge less the substrate's.", "work_of_separation_J_per_m2": "The energy to part the interface into two relaxed slabs, with the film still strained.", "shortest_distance_across_A": "The shortest distance between an atom of the substrate and one of the film.", "interface_dipole_eV": "How far joining raises the film's levels against the substrate's, from where a common vacuum level puts them."}, "search": ["the learned potential PET-MAD, with D3's dispersion, relaxed 32 placings, and has a work of separation of 0.62 J/m² for this one", "InVO₄ ends, before relaxing and in one cell of its face, in O₂, V at 0.9 Å, In₂O₂ at 2.0 Å, O₂ at 2.3 Å", "MgF₂ ends, before relaxing and in one cell of its face, in F, Mg₂F₂ at 1.3 Å, F at 2.6 Å"], "other_endings": [], "bonding": "shortest distance across 2.02 Å (Mg–O, the film's atom first); contacts within 1.17 times their covalent radii and 0.7 Å of both atoms' shortest: Mg–O 2.6 per nm² at 2.02 Å", "structure": {"cell_A": [[5.751, 0.0, 0.0], [0.0, 6.621, 0.0], [0.0, 0.0, 56.0]], "symbols": "O O V O O In In O O V O O O O V O O In In O O V O O O O V O O In In O O V O O O O V O O In In O O V O O O O V O O In In O O V O O F Mg Mg F F F F Mg Mg F F F F Mg Mg F F F F Mg Mg F F F F Mg Mg F F F F Mg Mg F F F F Mg Mg F F F F Mg Mg F F F F Mg Mg F F F F Mg Mg F F F F Mg Mg F F F F Mg Mg F F F", "substrate_atoms": 60, "positions_from_the_learned_potential_A": [[2.88, 3.61, 7.24], [2.88, 6.29, 7.21], [2.87, 4.96, 8.12], [4.42, 4.97, 9.16], [1.31, 4.97, 9.14], [5.74, 3.35, 9.45], [5.74, 6.58, 9.45], [1.34, 1.65, 9.5], [4.4, 1.66, 9.5], [2.87, 1.66, 10.46], [2.87, 2.99, 11.44], [2.87, 0.32, 11.44], [0.0, 3.58, 11.56], [0.0, 6.35, 11.56], [0.0, 4.97, 12.46], [1.48, 4.97, 13.41], [4.28, 4.97, 13.41], [2.88, 3.31, 13.6], [2.88, 0.0, 13.6], [4.28, 1.66, 13.78], [1.48, 1.66, 13.78], [0.0, 1.66, 14.76], [0.0, 3.03, 15.71], [0.0, 0.28, 15.71], [2.88, 3.59, 15.71], [2.88, 6.34, 15.71], [2.88, 4.97, 16.66], [4.35, 4.97, 17.64], [1.4, 4.97, 17.64], [0.0, 3.31, 17.82], [0.0, 0.0, 17.82], [1.4, 1.66, 18.0], [4.35, 1.66, 18.0], [2.88, 1.66, 18.98], [2.88, 3.03, 19.93], [2.88, 0.28, 19.93], [0.0, 3.59, 19.93], [0.0, 6.34, 19.93], [0.0, 4.97, 20.88], [1.48, 4.97, 21.86], [4.28, 4.97, 21.86], [2.88, 3.31, 22.04], [2.88, 0.0, 22.04], [4.28, 1.66, 22.23], [1.48, 1.66, 22.23], [0.0, 1.66, 23.17], [0.0, 3.06, 24.06], [0.0, 0.29, 24.12], [2.88, 3.69, 24.2], [2.88, 6.36, 24.22], [2.88, 5.02, 25.19], [4.44, 4.94, 26.09], [1.32, 4.94, 26.1], [0.01, 3.3, 26.14], [0.0, 0.02, 26.21], [1.31, 1.7, 26.5], [4.45, 1.7, 26.5], [2.88, 1.39, 27.39], [2.88, 2.12, 28.86], [2.88, 6.42, 27.54], [2.89, 1.8, 48.79], [2.88, 5.11, 47.33], [4.32, 1.8, 47.59], [4.32, 6.37, 47.56], [4.32, 3.85, 47.55], [2.89, 1.79, 46.17], [2.88, 5.11, 45.42], [2.88, 1.8, 44.18], [4.32, 5.11, 44.09], [4.32, 3.13, 44.14], [4.32, 0.47, 44.13], [2.88, 5.11, 42.81], [2.88, 1.8, 42.14], [2.88, 5.11, 40.83], [4.32, 1.8, 40.83], [4.32, 6.43, 40.83], [4.32, 3.78, 40.83], [2.88, 1.8, 39.51], [2.88, 5.11, 38.85], [2.88, 1.8, 37.54], [4.32, 5.11, 37.54], [4.32, 3.12, 37.54], [4.32, 0.47, 37.53], [2.88, 5.11, 36.22], [2.88, 1.8, 35.56], [2.88, 5.11, 34.18], [4.31, 1.79, 34.25], [4.32, 6.43, 34.28], [4.32, 3.78, 34.22], [2.88, 1.77, 32.9], [2.88, 5.18, 32.22], [2.88, 1.88, 30.85], [4.33, 5.13, 30.8], [4.38, 3.12, 30.99], [4.34, 0.54, 30.79], [2.88, 4.96, 29.65], [0.01, 1.8, 48.79], [0.01, 5.11, 47.33], [1.45, 1.8, 47.59], [1.44, 6.37, 47.56], [1.44, 3.85, 47.55], [0.01, 1.79, 46.17], [0.01, 5.11, 45.42], [0.01, 1.8, 44.18], [1.45, 5.11, 44.09], [1.44, 3.13, 44.14], [1.44, 0.47, 44.13], [0.01, 5.11, 42.81], [0.01, 1.8, 42.14], [0.01, 5.11, 40.83], [1.45, 1.8, 40.83], [1.45, 6.43, 40.83], [1.45, 3.78, 40.83], [0.01, 1.8, 39.51], [0.01, 5.11, 38.85], [0.01, 1.8, 37.54], [1.45, 5.11, 37.54], [1.45, 3.12, 37.54], [1.45, 0.47, 37.53], [0.01, 5.11, 36.22], [0.01, 1.8, 35.56], [0.01, 5.12, 34.18], [1.46, 1.79, 34.24], [1.45, 6.43, 34.27], [1.44, 3.78, 34.22], [0.01, 1.73, 32.99], [0.01, 5.2, 32.2], [0.01, 1.8, 31.1], [1.44, 5.13, 30.8], [1.38, 3.12, 31.0], [1.43, 0.54, 30.79], [0.01, 5.11, 29.51]], "relaxed_positions_A": [[2.88, 3.61, 7.24], [2.88, 6.29, 7.21], [2.87, 4.96, 8.12], [4.42, 4.97, 9.16], [1.31, 4.97, 9.14], [5.74, 3.35, 9.45], [5.74, 6.58, 9.45], [1.34, 1.65, 9.5], [4.4, 1.66, 9.5], [2.87, 1.66, 10.46], [2.87, 2.99, 11.44], [2.87, 0.32, 11.44], [0.0, 3.58, 11.56], [0.0, 6.35, 11.56], [0.0, 4.97, 12.46], [1.48, 4.97, 13.41], [4.28, 4.97, 13.41], [2.88, 3.31, 13.6], [2.88, 0.0, 13.6], [4.28, 1.66, 13.78], [1.48, 1.66, 13.78], [0.0, 1.66, 14.76], [0.0, 3.03, 15.71], [0.0, 0.28, 15.71], [2.88, 3.59, 15.71], [2.88, 6.34, 15.71], [2.88, 4.97, 16.66], [4.35, 4.97, 17.64], [1.4, 4.97, 17.64], [0.0, 3.31, 17.82], [0.0, 0.0, 17.82], [1.4, 1.66, 18.0], [4.35, 1.66, 18.0], [2.88, 1.66, 18.98], [2.88, 3.03, 19.93], [2.88, 0.28, 19.93], [0.0, 3.59, 19.93], [0.0, 6.34, 19.93], [0.0, 4.97, 20.88], [1.48, 4.97, 21.86], [4.28, 4.97, 21.86], [2.88, 3.31, 22.04], [2.88, 0.0, 22.04], [4.28, 1.66, 22.23], [1.48, 1.66, 22.23], [0.0, 1.66, 23.18], [0.0, 3.06, 24.05], [0.0, 0.3, 24.13], [2.88, 3.71, 24.19], [2.88, 6.37, 24.2], [2.88, 5.04, 25.19], [4.44, 4.94, 26.06], [1.31, 4.95, 26.07], [0.0, 3.31, 26.15], [-0.0, 0.02, 26.23], [1.3, 1.71, 26.47], [4.45, 1.71, 26.46], [2.88, 1.39, 27.33], [2.88, 2.06, 28.81], [2.88, 6.41, 27.42], [2.88, 1.79, 48.7], [2.88, 5.1, 47.24], [4.32, 1.79, 47.5], [4.32, 6.36, 47.47], [4.32, 3.83, 47.46], [2.89, 1.78, 46.08], [2.88, 5.1, 45.33], [2.88, 1.79, 44.09], [4.32, 5.1, 44.01], [4.32, 3.12, 44.05], [4.32, 0.46, 44.05], [2.88, 5.1, 42.72], [2.88, 1.79, 42.06], [2.88, 5.1, 40.74], [4.32, 1.79, 40.74], [4.32, 6.42, 40.75], [4.32, 3.77, 40.74], [2.88, 1.79, 39.43], [2.88, 5.1, 38.77], [2.88, 1.79, 37.45], [4.32, 5.1, 37.45], [4.32, 3.11, 37.45], [4.32, 0.46, 37.45], [2.88, 5.1, 36.14], [2.88, 1.79, 35.47], [2.88, 5.1, 34.1], [4.31, 1.78, 34.18], [4.32, 6.42, 34.16], [4.32, 3.77, 34.12], [2.88, 1.76, 32.82], [2.88, 5.15, 32.12], [2.88, 1.85, 30.82], [4.33, 5.11, 30.7], [4.39, 3.1, 30.88], [4.34, 0.52, 30.7], [2.88, 4.94, 29.53], [0.01, 1.79, 48.7], [0.01, 5.1, 47.24], [1.45, 1.79, 47.5], [1.44, 6.36, 47.47], [1.44, 3.83, 47.46], [0.01, 1.78, 46.08], [0.01, 5.1, 45.33], [0.01, 1.79, 44.09], [1.45, 5.1, 44.01], [1.44, 3.12, 44.05], [1.44, 0.46, 44.05], [0.01, 5.1, 42.72], [0.01, 1.79, 42.06], [0.01, 5.1, 40.74], [1.45, 1.79, 40.74], [1.45, 6.42, 40.75], [1.45, 3.77, 40.74], [0.01, 1.79, 39.43], [0.01, 5.1, 38.77], [0.01, 1.79, 37.45], [1.45, 5.1, 37.45], [1.45, 3.11, 37.45], [1.45, 0.46, 37.45], [0.01, 5.1, 36.14], [0.01, 1.79, 35.47], [0.01, 5.1, 34.1], [1.46, 1.78, 34.18], [1.45, 6.42, 34.16], [1.44, 3.77, 34.12], [0.01, 1.73, 32.91], [0.01, 5.17, 32.09], [0.01, 1.77, 31.04], [1.44, 5.11, 30.7], [1.38, 3.1, 30.88], [1.43, 0.52, 30.7], [0.01, 5.12, 29.37]], "largest_force_eV_per_A": 0.071}, "notes_on_the_results": {"warnings": ["Alone, the slab of InVO₄ has states deep in its gap, as a face that isn't fully reconstructed does. Its bare levels, the dipole and the work may therefore be far from a real surface's, and so may the line-up where the crystals hardly bond."]}, "run_times": ["structure search with the learned potential PET-MAD and D3 (132 atoms): 363 s on 16 vCPUs (AMD EPYC).", "r²SCAN+rVV10 potentials and edges of a bulk crystal in our DFT code, 2 runs (6 to 12 atoms): 3 to 9 s each on 16 vCPUs (AMD EPYC).", "HSE06 band edges of a bulk crystal in our DFT code, 2 runs (6 to 12 atoms): 5 to 11 s each on 16 vCPUs (Intel Xeon).", "r²SCAN+rVV10 relaxation of a slab in our DFT code, 3 runs (60 to 132 atoms): 58 to 912 s each on 16 vCPUs (Intel Xeon).", "r²SCAN+rVV10 single point of a slab in our DFT code, 3 runs (60 to 132 atoms): 39 to 135 s each on 16 vCPUs (AMD EPYC, Intel Xeon)."]}